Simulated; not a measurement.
{"formula": "CsGdNb6Cl18", "space_group": "R3", "property": "magnetic ordering temperature, exchange couplings and magnons", "method": {"name": "r²SCAN+rVV10 fit to collinear orders' energies, with a classical Monte Carlo", "program": "The DFT code and UppASD 6.0.2", "known_error": "Our tests had too few crystals with such spins to give its error."}, "notes": ["These values belong to the calculated collinear order, which may well not be the real one, and another order would have others.", "The couplings are from the energies of collinear orders, with the relaxed crystal held. 6 runs were made, in cells of up to 52 atoms. The k-meshes have 8 to 16 points.", "The remaining notes are on the crystal's structure and ground state.", "The gap of a halide in r²SCAN+rVV10 is typically 25 to 35% too narrow, by our tests.", "r²SCAN+rVV10 can choose the wrong magnetic order, or give one to a crystal that really has none."], "caution": "Some of these results are doubtful; see the notes after them.", "structure": {"cell": {"a": 9.343, "c": 25.647}, "sites": [["Cs", "3a", 0, 0, -0.003], ["Gd", "3a", 0, 0, 0.2725], ["Nb", "9b", 0.04, 0.1964, 0.8206], ["Nb", "9b", 0.1784, 0.7085, 0.3949], ["Cl", "9b", 0.0277, 0.2478, 0.2142], ["Cl", "9b", 0.0544, 0.2504, 0.4414], ["Cl", "9b", 0.0481, 0.2303, 0.6644], ["Cl", "9b", 0.1163, 0.6948, 0.0015], ["Cl", "9b", 0.1358, 0.7196, 0.7745], ["Cl", "9b", 0.1461, 0.7149, 0.5498]], "relaxed_in": "r²SCAN+rVV10", "starting_structure": "a guess, made by putting other elements into another crystal's structure, and relaxing or resizing it with learned potentials"}, "values": {"curie_temperature_K": null}, "ground_state": {"method": "r²SCAN+rVV10", "program": "dft", "energy_above_hull_meV_per_atom": 0, "magnetic_order": "ferromagnetic", "kind_of_order_is_decided_in_this_method": false}, "notes_on_the_results": {"notes": ["The fit is too poor for any of the figures below to be given as a value. Such a misfit comes from couplings of more than two spins, from orbitals that are filled differently in different orders, or from longer couplings than could be fitted.", "They are fitted to E = −Σ J e·e over pairs of unit vectors, so a positive J favours parallel spins. There are 2 couplings, out to 10.1 Å, which take in those of longer bonds. Of the couplings, 1 is too small to tell from none, and taken as none. The fit misses the energies by 0.00 meV per spin, where those energies span 0.00 meV per spin. The spins are Gd 7.0 μB, by the orders' net moments.", "No coupling reaches 0.01 meV, so its spins are as good as free, and there are no values.", "The remaining notes are on the crystal's structure and ground state.", "The magnetic order is undecided, since the lowest states are too close to rank with confidence. The spins lie 9.3 Å or more apart and hardly couple, so they would be paramagnetic at all but the lowest temperatures."]}, "run_times": {"this_property": ["r²SCAN+rVV10 single point, 6 runs (52 atoms, spin-polarised): from 12 s (16 k-points) to 24 s (12 k-points) on 16 vCPUs (AMD EPYC), summing to 1.7 min."]}}